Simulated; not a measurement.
{"formula": "Au3AsS3", "space_group": "R3c", "property": "elastic stiffness", "method": {"name": "r²SCAN, from the stresses under strains of about 1% with the atoms relaxed, at 0 K", "program": "dft", "known_error": "In our tests of r²SCAN on semiconductors and insulators without moments, the bulk modulus was typically 6% from the measured one (167 crystals), and the shear modulus 4%, mostly too high (57)."}, "notes": ["The constants are the independent ones, in Voigt's notation, with x along a and y in the plane of a and b.", "The first three moduli are a polycrystal's, as Hill's means of Reuss's and Voigt's bounds, and they give the sound speeds and the Debye temperature. The hydrostatic bulk modulus is a single crystal's, in the limit of zero pressure. The minimum conductivity is Cahill's estimate of what vibrations alone would carry in the same solid fully disordered, at high temperature, and isn't the crystal's.", "An elastically stable crystal can still have unstable vibrations.", "The values leave out spin–orbit coupling.", "The remaining notes are on the crystal's structure and ground state.", "The gap in r²SCAN is typically 20 to 30% too narrow, by our tests."], "caution": "The crystal's structure or ground state is in some doubt; see the notes after the results.", "structure": {"cell": {"a": 10.879, "c": 9.099}, "sites": [["Au", "18b", 0.0421, 0.4485, 0], ["As", "6a", 0, 0, 0.1219], ["S", "18b", 0.2104, 0.0899, 0.4914]], "relaxed_in": "r²SCAN", "starting_structure": "a guess, made by putting other elements into another crystal's structure, and relaxing or resizing it with learned potentials"}, "values": {"bulk_modulus_GPa": 35.0, "shear_modulus_GPa": 11.3, "young_modulus_GPa": 30.5, "poisson_ratio": 0.35, "elastically_stable": true, "elastic_constants_GPa": {"C11": 49.1, "C12": 26.4, "C13": 29.9, "C33": 44.7, "C44": 14.1, "C14": 2.0}, "density_g_per_cm3": 8.14, "hydrostatic_bulk_modulus_GPa": 35.0, "bulk_modulus_bounds_GPa": [35.0, 35.0], "shear_modulus_bounds_GPa": [10.8, 11.7], "universal_anisotropy_index": 0.39, "bulk_over_shear_modulus": 3.11, "young_moduli_along_x_y_z_GPa": [27.3, 27.3, 21.0], "linear_compressibilities_along_x_y_z_per_TPa": [9.33, 9.33, 9.89], "longitudinal_sound_speed_km_per_s": 2.48, "transverse_sound_speed_km_per_s": 1.18, "mean_sound_speed_km_per_s": 1.32, "debye_temperature_K": 140, "minimum_lattice_thermal_conductivity_W_per_m_K": 0.34}, "ground_state": {"method": "r²SCAN", "program": "dft", "energy_above_hull_meV_per_atom": 25, "magnetic_order": "none"}, "notes_on_the_results": {"notes": ["The remaining notes are on the crystal's structure and ground state.", "Learned potentials relaxed some other structures of this formula and put them higher, and DFT didn't calculate them, so one may still be lower."]}, "run_times": {"this_property": ["r²SCAN relaxation in a fixed cell for the elastic constants, 5 runs (14 atoms, 80 k-points): from 14 s (4 steps) to 29 s (5 steps) on 16 vCPUs (AMD EPYC), summing to 1.9 min."]}}